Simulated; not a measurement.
{"property": "ideal shear strength", "host": "Cu", "host_structure": "fcc", "load": "shear on (1 1 1) along [1 -1 0]", "series": ["Ideal strengths of fcc Cu", "The ideal strength of fcc crystals in shear on (1 1 1) along [1 -1 0]"], "definition": "The crystal's (1 1 1) planes, whose normal is z, are sheared evenly towards [1 -1 0], which is x, with its atoms and the other five stresses relaxed. The ideal strength is the first peak of the true stress against the engineering strain, along a path that keeps the cell's periodicity and the symmetry that the load leaves. It is an upper bound for a crystal with no defects, and real ones usually fail far below it.", "method": "r²SCAN, PBEsol and RPBE each relaxed the crystal and followed its own path, in VASP 6.6.1 (a patched build), in a cell of 1 atom with 54,872 k-points and Methfessel–Paxton smearing of 0.3 eV. All values are from plane waves to 600 eV and the PAW dataset Cu_GW. Stresses were corrected for the basis's Pulay stress. An optimiser of ours relaxed whatever the load's symmetry leaves free, until what was left should change the stress by about 1% or 0.02 GPa, though a point, even the peak, can be some 6% high where the crystal is about to give way. The highest point was then nudged, within that symmetry, and relaxed again more tightly. A fall of under 2% or 0.12 GPa isn't counted as a peak. The peak is the highest calculated point, so its strain can be off by half a step, and its stress can be about 2% low. The runs had no spin. r²SCAN's path was tested near its highest stress, and further back if it was unstable there. The test took the phonons by finite displacements (Phonopy), at the 32 wavevectors of a supercell of 32 atoms with 288 k-points, and long waves in every direction from the elastic constants under that stress. It misses instabilities at other wavevectors, and any that has healed by that strain. Wavevectors are in the conventional cell's reciprocal vectors. There is no spin–orbit coupling, zero-point motion or temperature.", "known_errors": "On the cases calculated so far, the main method missed its check against published measurements, most of them taken from abstracts or at second hand: a crystal's lowest limit in shear differed from the stress at an indenter's first pop-in by 38% (1.9 GPa) at the median of 22 crystals, and was the higher in 12, and the order was right in 83% of the pairs whose measurements differ by over 30%. In a sample of cases, a finer k-mesh with less smearing moved most peaks by under 1%, but several metals' by up to 7%. Where a curve pauses, the mesh can also decide whether that pause counts as the first peak, and so change the value severalfold. Single points in a second code, our DFT code, on the same structures gave most peak stresses within 2%, and all over 1 GPa within 6%. A metal's first slope is less certain than its peak. ", "peak_stress_GPa": {"r2SCAN": 2.82, "PBEsol": 2.98, "RPBE": 2.37}, "agreement": "The methods span 0.61 GPa, or 22% of their mean size.", "strain_at_the_peak_percent": {"r2SCAN": 12.2, "PBEsol": 12.2, "RPBE": 12.2}, "how_the_path_ends": {"r2SCAN, PBEsol and RPBE": "The stress passes through a smooth peak."}, "earlier_instability": "In r²SCAN no tested phonon or long wave is clearly unstable at a strain of 10.5%, where the stress is 98% of its highest.", "peak_stress_over_modulus_under_this_load_r2SCAN": 0.075, "unstrained_crystal": {"space_group": "Fm-3m (225)", "conventional_cell_to_which_the_indices_refer": {"r2SCAN": {"a_ang": 3.573}, "PBEsol": {"a_ang": 3.563}, "RPBE": {"a_ang": 3.673}}, "modulus_under_this_load_from_the_elastic_constants_r2SCAN_GPa": 38, "the_same_from_a_parabola_through_the_path's_first_three_points_r2SCAN_GPa": 38, "structure_r2SCAN": {"cell_ang": [[-1.263, -0.729, 2.063], [1.263, -0.729, 2.063], [0.0, 1.459, 2.063]], "atoms_ang": ["Cu 0.000 0.000 0.000"]}}, "path_r2SCAN": {"columns": ["strain_percent", "stress_GPa", "energy_meV_per_atom", "volume_change_percent", "strain_along_z_percent", "the_Cu–Cu_bond_that_stretches_most_ang"], "rows": ["0.0 | 0.0 | 0.0 | 0.0 | 0.0 | 2.527", "1.4 | 0.52 | 0.3 | 0.0 | 0.0 | 2.54", "3.5 | 1.26 | 1.6 | 0.0 | 0.1 | 2.562", "7.0 | 2.24 | 6.2 | 0.1 | 0.2 | 2.602", "10.5 | 2.76 | 12.7 | 0.2 | 0.3 | 2.646", "12.2 | 2.82 | 16.3 | 0.3 | 0.3 | 2.67", "14.0 | 2.77 | 20.0 | 0.4 | 0.3 | 2.694", "17.5 | 2.33 | 26.6 | 0.4 | 0.2 | 2.743"]}, "tests_of_stability_r2SCAN": {"columns": ["strain_percent", "lowest_phonon", "stiffness_of_the_softest_long_wave_GPa"], "rows": ["10.5 | 2.15 THz at q = (0.5, 0.5, 0.5) | 10.0"]}, "path_PBEsol_strain_percent_and_stress_GPa": "0.0 0.0; 1.4 0.55; 3.5 1.33; 7.0 2.36; 10.5 2.92; 12.2 2.98; 14.0 2.95; 17.5 2.49", "path_RPBE_strain_percent_and_stress_GPa": "0.0 0.0; 1.4 0.43; 3.5 1.04; 7.0 1.86; 10.5 2.3; 12.2 2.37; 14.0 2.34; 17.5 2.01", "at_the_highest_stress_r2SCAN": {"space_group": "P-1 (2)", "stresses_xx_yy_zz_yz_xz_xy_GPa_tension_positive": [-0.01, -0.01, -0.02, 0.0, 2.82, 0.01], "bonds_in_the_cell_with_their_lengths_unstrained_and_here_ang": ["1 Cu–Cu: 2.53 to 2.67", "1 Cu–Cu: 2.53 to 2.60", "2 Cu–Cu: 2.53 to 2.50", "1 Cu–Cu: 2.53 to 2.48", "1 Cu–Cu: 2.53 to 2.46"], "structure": {"cell_ang": [[-1.035, -0.845, 2.07], [1.46, -0.845, 2.07], [0.333, 1.37, 2.07]], "atoms_ang": ["Cu 0.000 0.000 0.000"]}}, "run_times": ["r²SCAN relaxation of the crystal, in VASP (1 atoms): 227 s on 16 vCPUs (AMD EPYC).", "r²SCAN relaxations along the path, in VASP, 8 runs (1 atoms): 3,296 to 9,172 s each on 16 vCPUs (AMD EPYC).", "r²SCAN phonons and stiffness of the unstrained crystal, in VASP (32 atoms): 7,975 s on 32 vCPUs (AMD EPYC).", "r²SCAN phonons and stiffness of the strained crystal, in VASP (32 atoms): 14,084 s on 32 vCPUs (AMD EPYC).", "PBEsol relaxation of the crystal, in VASP (1 atoms): 38 s on 16 vCPUs (AMD EPYC).", "PBEsol relaxations along the path, in VASP, 7 runs (1 atoms): 1,276 to 3,087 s each on 16 vCPUs (AMD EPYC, Intel Xeon).", "RPBE relaxation of the crystal, in VASP (1 atoms): 43 s on 16 vCPUs (AMD EPYC).", "RPBE relaxations along the path, in VASP, 7 runs (1 atoms): 1,592 to 6,734 s each on 16 vCPUs (AMD EPYC)."]}